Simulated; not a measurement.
{"property": "how strain changes a point defect's energies", "host": "bixbyite In2O3", "formula": "In2O3", "defect": "Ti on a site of In paired with Zn on a site of In", "symbol": "Ti_In–Zn_In", "method": "Plane-wave PAW DFT, in a supercell of 160 sites with one k-point away from Γ, Gaussian smearing of 0.01 eV and no symmetry, at 0 K and without vibrations, dispersion or spin–orbit coupling. Each charge starts from its own lowest site, structure and spin, which a search of many sites, rebonded shapes and random moves had found in r²SCAN and HSE06, without strain and with an older build. HSE06 relaxed the atoms to 0.005 eV/Å without strain, and to 0.01 at each strain of the series. DD-r²SCAN and r²SCAN each moved the atoms again, without strain. Each method has its own lattice and elastic constants, and its cutoff's middle is 510 eV in HSE06, 570 eV in DD-r²SCAN and 570 eV in r²SCAN. DD-r²SCAN is a dielectric-dependent global hybrid on r²SCAN, whose 23.2% of exact exchange is the inverse of r²SCAN's optical permittivity. Each relaxed cell was searched for lower electronic states. A strained one starts from the unstrained structure and magnetic order, so another form may come lower under strain. Dipoles come from the stress less the perfect supercell's, averaged over the defect's own symmetry.", "known_error": "Against measurements, and as a share of their mean size, HSE06 missed the volumes of 12 dopants in Si, Ge, GaAs and diamond by 20% on average, the pressure shifts of 16 levels in Si, Ge, GaAs and InP by 19%, and the traceless dipoles of 6 defects in Si and diamond by 26%, with every clear sign right. Most of those levels' shifts are largely the band's own. No other host was checked, and so no oxide or nitride.", "definitions": "Strain and stress are positive in tension. The conventional cell's a lies along x and its b in the plane of x and y, and tensors are listed as xx, yy, zz, yz, xz and xy. The elastic dipole is minus the formation energy's slope in the strain, with the atoms' chemical potentials fixed. The relaxation volume is that energy's slope in the pressure, where 1 Å³ is 6.24 meV/GPa. It's the crystal's change of volume at a fixed number of sites. An atom's listed neighbours are only its nearest, and may leave out bonds that are over about a tenth longer. Under biaxial strain the crystal is a film on the named plane with a free face, and under uniaxial stress a bar along the named direction with free sides, both by linear elasticity. Slopes are for the printed orientation under each equivalent plane or direction. The series takes at each sign the one that lowers the energy most, as if the defect could turn. The values hold only for the printed form and its copies under the host's symmetry. Any form on an unlike site or along an unlike bond wasn't strained, though it can lie close in energy and have slopes of the other sign.", "notes": ["By the search it can also take the charge +1 and +2, at which it wasn't strained."], "host_crystal": {"space_group": "Ia-3", "a_b_c_Å": {"HSE06": [10.139, 10.139, 10.139], "DD-r²SCAN": [10.079, 10.079, 10.079], "r²SCAN": [10.157, 10.157, 10.157]}, "volume_per_atom_Å3": {"HSE06": 13.03, "DD-r²SCAN": 12.8, "r²SCAN": 13.1}, "bulk_modulus_GPa": {"HSE06": 171, "DD-r²SCAN": 186, "r²SCAN": 169}, "elastic_constants_in_HSE06_GPa": {"C11": 260, "C12": 127, "C44": 67}, "band_gap_eV": {"HSE06": 2.64, "DD-r²SCAN": 3.67, "r²SCAN": 1.67}, "gap_under_pressure_meV_per_GPa": {"HSE06": 37.1, "DD-r²SCAN": 35.6, "r²SCAN": 33.7}}, "states": [{"charge": 0, "net_spin_μB": 0, "structure_in_HSE06": {"point_group_within_0.1_Å": "1", "in_words": "One Zn has 4 O at 2.01 to 2.13 Å, and lies 0.25 Å from a site of In, which in the perfect crystal has 6 neighbours at a mean 2.19 Å. One Ti has 6 O at 1.83 to 2.15 Å, and lies on a site of In, which in the perfect crystal has 6 neighbours at a mean 2.18 Å. The host's other largest moves are O by 0.38 Å.", "nearest_atoms_Å": ["Zn 0.04 -1.13 -1.33", "Ti -0.04 1.13 1.33", "O -1.35 -0.02 0.76", "O 1.29 0.45 0.19", "O -1.00 -2.56 -2.27", "O -0.85 2.48 0.08", "O 0.91 -2.43 -0.06", "O 0.80 -0.07 2.74", "O 1.33 -0.22 -2.65", "O -1.36 2.09 2.71", "O -1.40 0.17 -2.21", "O 1.25 2.55 2.28"]}, "Bader_charges_and_volumes_in_HSE06": "Zn +1.37 e and 10.4 Å³; Ti +2.43 e and 7.1 Å³; the perfect host's In +1.97 e and 12.1 Å³; the perfect host's O -1.32 e and 13.6 Å³", "elastic_dipole_eV": {"HSE06": [-11.4, -10.1, -10.4, 1.3, -2.0, 1.7], "DD-r²SCAN": [-12.2, -11.0, -11.3, 1.2, -2.1, 1.7], "r²SCAN": [-11.7, -10.6, -10.8, 1.2, -2.0, 1.7]}, "relaxation_volume_Å3": {"HSE06": -10.0, "DD-r²SCAN": -9.9, "r²SCAN": -10.4}, "slopes_of_the_formation_energy": {"meV_per_%_of_biaxial_strain": {"(0 0 1)": {"HSE06": 114, "DD-r²SCAN": 118, "r²SCAN": 115}, "(0 1 0)": {"HSE06": 119, "DD-r²SCAN": 124, "r²SCAN": 119}, "(1 0 0)": {"HSE06": 94, "DD-r²SCAN": 100, "r²SCAN": 97}}, "meV_per_%_of_strain_under_uniaxial_stress": {"[1 1 0], [0 1 1]": {"HSE06": 15, "DD-r²SCAN": 19, "r²SCAN": 17}, "[1 -1 0]": {"HSE06": 62, "DD-r²SCAN": 64, "r²SCAN": 62}, "[1 0 -1]": {"HSE06": 14, "DD-r²SCAN": 16, "r²SCAN": 15}, "[1 0 1]": {"HSE06": 66, "DD-r²SCAN": 70, "r²SCAN": 66}, "[0 1 -1]": {"HSE06": 48, "DD-r²SCAN": 50, "r²SCAN": 49}}}}], "agreement_of_the_methods": "Each of the defect's volumes and slopes has 3 methods. Of the 9 that aren't close to zero, they agree on every sign, and their range is a median 5% of the largest size.", "series_in_HSE06": {"hydrostatic_pressure": {"volume_change_%": [-1.5, 0.0, 1.5], "pressure_GPa": [2.66, 0.0, -2.47], "band_gap_eV": [2.734, 2.637, 2.543], "charge_0": {"change_in_formation_energy_meV": [-167, 0, 152], "mean_distance_from_Zn_to_its_4_nearest_O_Å": [2.046, 2.052, 2.058], "mean_distance_from_Ti_to_its_4_nearest_O_Å": [1.936, 1.94, 1.944]}}, "biaxial_strain_on_(0 0 1)_unless_another_is_named": {"strain_%": [-2.0, -1.0, 0.0, 1.0, 2.0], "stress_GPa": [-5.54, -2.7, 0.0, 2.56, 4.99], "volume_change_per_unit_strain": 1.02, "band_gap_eV": [2.72, 2.685, 2.637, 2.558, 2.467], "charge_0": {"plane": ["(0 1 0)", "(0 1 0)", null, "(1 0 0)", "(1 0 0)"], "change_in_formation_energy_meV": [-251, -122, 0, 88, 165], "mean_distance_from_Zn_to_its_4_nearest_O_Å": [2.042, 2.047, 2.052, 2.053, 2.055], "mean_distance_from_Ti_to_its_4_nearest_O_Å": [1.937, 1.939, 1.94, 1.94, 1.94]}}, "uniaxial_stress_along_[1 1 0]_unless_another_is_named": {"strain_%": [-1.0, 0.0, 1.0], "stress_GPa": [-1.81, 0.0, 1.74], "volume_change_per_unit_strain": 0.35, "band_gap_eV": [2.654, 2.637, 2.612], "charge_0": {"direction": ["[1 0 1]", null, "[1 0 -1]"], "change_in_formation_energy_meV": [-68, 0, 13], "mean_distance_from_Zn_to_its_4_nearest_O_Å": [2.049, 2.052, 2.053], "mean_distance_from_Ti_to_its_4_nearest_O_Å": [1.939, 1.94, 1.939]}}}, "run_times": ["HSE06 relaxation and search for lower states of the perfect supercell, in the DFT code (160 atoms): 33 s on one H200.", "HSE06 relaxation and search for lower states, in the DFT code (160 atoms): 34 s on one H100.", "HSE06 relaxations and searches for lower states under strain of the perfect supercell, in the DFT code (160 atoms): 53 s on one H100.", "HSE06 relaxations and searches for lower states under strain of the perfect supercell, in the DFT code, 4 runs (160 atoms): 63 to 111 s each on one H200.", "HSE06 relaxations and searches for lower states under strain, in the DFT code (160 atoms): 223 s on one H100.", "DD-r²SCAN relaxation and search for lower states of the perfect supercell, in the DFT code (160 atoms): 50 s on one H100.", "DD-r²SCAN relaxation and search for lower states, in the DFT code (160 atoms): 48 s on one H100.", "r²SCAN relaxation and search for lower states of the perfect supercell, in the DFT code (160 atoms): 91 s on 16 vCPUs (AMD EPYC).", "r²SCAN relaxation and search for lower states, in the DFT code (160 atoms): 224 s on 16 vCPUs (Intel Xeon 6975P-C)."]}